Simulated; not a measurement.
{"property": "energy of slip along a plane", "host": "MoP", "host_structure": "WC-type", "slip": "slip by 1/3[2 -1 -1 0] on (0 1 -1 0)", "series": ["The slip by 1/3[2 -1 -1 0] on (0 1 -1 0) in WC-type crystals", "Slip in WC-type MoP"], "definition": "It's the generalised stacking-fault energy: the excess over the perfect crystal, for each unit of area, as the crystal above a plane slips on that below. Its highest value is the unstable fault energy, and isn't a dislocation's Peierls barrier. On the straight path the atoms and the cell relax only along the normal. Its second half mirrors its first. On the free path they also relax sideways, at right angles to the vector. No atom relaxes along the vector, and the plane keeps its smallest cell, so a lower route may exist. This slip was chosen for its wide gap and short vector, and needn't be one that the crystal uses.", "method": "r²SCAN, with plane waves and PAW, in a leaning periodic cell of 16 atoms with no vacuum, and one slip plane in its 22 Å. The learned potential PET-MAD mapped 121 shifts, up to 1.1 Å to either side of the straight path, in each of 2 gaps between atomic planes, and chose the gap. Its lowest route gave the free path's starts. The plane waves faded out smoothly about a cutoff of 450 eV, with Gaussian smearing of 0.2 eV, and energies are taken to zero width. It was relaxed on 10×10×1 k-points, and its energy is on 18×17×2 (generalised). The DFT code's search for lower electronic states ran on each final structure, and included magnetic ones. PBEsol, RPBE and LDA repeated the highest points as single points on r²SCAN's structures, at 300, 300 and 300 eV. The structures were scaled by 0.994 for PBEsol, 1.007 for RPBE and 0.989 for LDA, which brings the pure host to that functional's own volume. There is no spin–orbit coupling, and no vibration or temperature. Neighbours are listed out to 2.99 Å, or to 1.22 times the nearest one's distance if that is more.", "known_errors": "The energy of slip hasn't been checked against measurements. Cells half as long again moved six curves' tops by 0.3% on average. A search on a wider grid, with about four times the points, found no lower unbroken path for any of 20 curves drawn at random.", "geometry_r2SCAN": {"vector_in_the_printed_cells_ang": [0.0, -3.236, 0.0], "its_length_ang": 3.236, "gap_between_the_atomic_planes_ang": 1.868}, "straight_path": {"highest_energy_mJ_per_m2": {"r2SCAN": 2057, "PBEsol": 1801, "RPBE": 1769, "LDA": 1861}, "agreement": "The methods agree on the sign. They span 288, or 15% of their mean size.", "its_share_of_the_vector": 0.5, "steepest_slope_r2SCAN_GPa": 19.36, "curve_r2SCAN": {"share_of_the_vector": [0.083, 0.167, 0.25, 0.333, 0.417, 0.5], "energy_mJ_per_m2": [148, 545, 1055, 1537, 1904, 2057], "restoring_stress_GPa": [10.59, 17.62, 19.0, 16.32, 10.42, 0.0], "expansion_along_the_normal_ang": [0.01, 0.04, 0.07, 0.08, 0.09, 0.1], "shortest_distance_across_the_plane_ang": ["Mo–P 2.47", "Mo–P 2.52", "Mo–P 2.59", "Mo–P 2.67", "Mo–P 2.77", "P–P 2.80"]}, "at_the_highest_point_r2SCAN": {"on_the_coarser_mesh_mJ_per_m2": 2008, "nearest_inequivalent_atoms": [{"element": "Mo", "height_ang": -3.77, "neighbours_ang": "4 P at 2.446, 2 P at 2.452", "bader_charge_e": 0.81}, {"element": "P", "height_ang": -1.9, "neighbours_ang": "2 Mo at 2.452, 4 Mo at 2.478, 1 P at 2.802", "bader_charge_e": -0.82}, {"element": "Mo", "height_ang": -0.9, "neighbours_ang": "4 P at 2.478, 1 Mo at 2.892, 4 P at 2.899", "bader_charge_e": 0.83}, {"element": "P", "height_ang": 0.9, "neighbours_ang": "4 Mo at 2.516, 1 P at 2.802, 4 Mo at 2.899", "bader_charge_e": -0.77}, {"element": "Mo", "height_ang": 1.99, "neighbours_ang": "2 P at 2.429, 4 P at 2.516, 1 Mo at 2.892", "bader_charge_e": 0.79}, {"element": "P", "height_ang": 3.83, "neighbours_ang": "2 Mo at 2.429, 4 Mo at 2.450", "bader_charge_e": -0.84}], "cell_ang": [[3.181, 0.0, 0.0], [0.0, 3.236, 0.0], [0.0, -1.618, 22.513]], "atoms_ang": ["P 1.590 0.000 0.890", "Mo 0.000 1.618 1.823", "P 1.590 1.618 3.692", "Mo 0.000 0.000 4.626", "P 1.590 0.000 6.495", "Mo 0.000 1.618 7.411", "P 1.590 1.618 9.277", "Mo 0.000 0.000 10.275", "P 1.590 1.618 12.079", "Mo 0.000 0.000 13.167", "P 1.590 0.000 15.003", "Mo 0.000 1.618 15.929", "P 1.590 1.618 17.800", "Mo 0.000 0.000 18.736", "P 1.590 0.000 20.603", "Mo 0.000 1.618 21.534"]}}, "free_path": "It leapt 1.6 Å sideways between two points, past a ridge that wasn't calculated, so it gives no barrier.", "perfect_crystal_r2SCAN": {"space_group": "P-6m2 (187)", "unstrained_cell_to_which_the_indices_refer": {"a_ang": 3.236, "b_ang": 3.236, "c_ang": 3.181, "alpha": 90.0, "beta": 90.0, "gamma": 120.0}, "bulk_modulus_at_fixed_shape_and_sites_GPa": 233, "atoms": [{"element": "P", "neighbours_ang": "6 Mo at 2.453", "bader_charge_e": -0.81}, {"element": "Mo", "neighbours_ang": "6 P at 2.453", "bader_charge_e": 0.81}]}, "run_times": ["r²SCAN relaxation of the perfect crystal, in the DFT code (2 atoms): 26 s on 8 vCPUs (AMD EPYC).", "a search of paths of slip on the learned potential PET-MAD (10 atoms): 39 s on 16 vCPUs (AMD EPYC).", "r²SCAN single points of the perfect crystal, in the DFT code (16 atoms): 306 s on 8 vCPUs (Intel Xeon).", "r²SCAN relaxations and single points along a slip, in the DFT code, 4 runs (16 atoms): 254 to 2,753 s each on 16 vCPUs (AMD EPYC, AMD EPYC 9755, Intel Xeon).", "PBEsol search for the perfect crystal's volume, in the DFT code (2 atoms): 7 s on 8 vCPUs (Intel Xeon).", "PBEsol single points on r²SCAN's structures, in the DFT code (16 atoms): 260 s on 16 vCPUs (Intel Xeon).", "RPBE search for the perfect crystal's volume, in the DFT code (2 atoms): 7 s on 8 vCPUs (Intel Xeon).", "RPBE single points on r²SCAN's structures, in the DFT code (16 atoms): 211 s on 16 vCPUs (Intel Xeon).", "LDA search for the perfect crystal's volume, in the DFT code (2 atoms): 7 s on 8 vCPUs (Intel Xeon).", "LDA single points on r²SCAN's structures, in the DFT code (16 atoms): 252 s on 16 vCPUs (Intel Xeon)."]}